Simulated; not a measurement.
{"series": "Diffusion of Mn in place of Ti, with one Ti vacancy, along grain boundaries of TiSi2 (C54)", "what_changes": "the boundary", "about": "These values are gathered from the members' own records, and the series may have further members that aren't given here. A pair of members is compared in the methods that have both. The methods disagree on it if two put it in opposite orders, each by more than any stated margin, and it's otherwise too close to tell if one is within that margin. Signs are counted likewise. A percentage is null where the mean size is within the margin. Agreement between methods doesn't show that they're right.", "quantities": [{"quantity": "migration barrier in the easiest direction, in eV", "methods_and_checks": ["r²SCAN forms and saddles in the DFT code, from a learned potential's search, with the other methods as single points on those structures, scaled to their own lattices. They're at 0 K, with one defect in a small periodic cell. Each migration barrier counts from the lowest state in its own cell, so a boundary that binds the mover can have a higher one than the crystal and still carry more. A migration barrier leaves out the cost of forming the defect. Antisites weren't sought beside a guest, while one of the host's own defects stands for any small group that was found with that atom less or more. Too few measurements could be compared to pass or fail our migration barriers in conducting compounds. The mean error of r²SCAN was 1.56 eV for 3 loosely measured activation energies of guests in films of TiN (205% of their size, with all of ours too high). Such measurements disagree widely, and a film may have open gaps between its grains."], "members": [{"member": "(011) twin boundary", "r²SCAN": 2.97, "PBEsol": 3.7, "RPBE": 3.08}, {"member": "(131) twin boundary", "note": "At the boundary a lone Ti vacancy's lowest route passes through antisites in r²SCAN. Those weren't sought systematically beside the guest, so the guest's barrier may be too high, and its values don't compare with that vacancy's.", "r²SCAN": 3.96, "PBEsol": 4.0, "RPBE": 3.68}, {"member": "(113) twin boundary", "note": "For Mn in place of Ti, with one Ti vacancy, at the boundary: in this narrow cell it can travel through its periodic image, by a closed row of displaced atoms or by leaving a part of itself behind, which is no lone defect's route. Such forms, and the hops whose proposed paths do so, were set aside. At the boundary a lone Ti vacancy's lowest route passes through antisites in r²SCAN. Those weren't sought systematically beside the guest, so the guest's barrier may be too high, and its values don't compare with that vacancy's.", "r²SCAN": 3.31, "PBEsol": 3.57, "RPBE": 3.17}], "agreement": {"margin": 0.05, "PBEsol against r²SCAN": {"on_each_member's_sign": {"agree": 3, "disagree": 0}, "on_each_pair's_order": {"agree": 2, "disagree": 1}, "mean_difference": 0.343, "mean_absolute_difference_as_percent_of_the_mean_size": 10.1, "mean_absolute_difference_in_changes_between_members_as_percent_of_their_mean_size": 69.7}, "RPBE against r²SCAN": {"on_each_member's_sign": {"agree": 3, "disagree": 0}, "on_each_pair's_order": {"agree": 3, "disagree": 0}, "mean_difference": -0.103, "mean_absolute_difference_as_percent_of_the_mean_size": 5.2, "mean_absolute_difference_in_changes_between_members_as_percent_of_their_mean_size": 39.4}}}, {"quantity": "segregation energy of the lowest state, in eV (negative where it's bound)", "methods_and_checks": ["r²SCAN forms and saddles in the DFT code, from a learned potential's search, with the other methods as single points on those structures, scaled to their own lattices. They're at 0 K, with one defect in a small periodic cell. Each migration barrier counts from the lowest state in its own cell, so a boundary that binds the mover can have a higher one than the crystal and still carry more. A migration barrier leaves out the cost of forming the defect. Antisites weren't sought beside a guest, while one of the host's own defects stands for any small group that was found with that atom less or more. Too few measurements could be compared to pass or fail our migration barriers in conducting compounds. The mean error of r²SCAN was 1.56 eV for 3 loosely measured activation energies of guests in films of TiN (205% of their size, with all of ours too high). Such measurements disagree widely, and a film may have open gaps between its grains. "], "members": [{"member": "(011) twin boundary", "r²SCAN": -0.44, "PBEsol": -0.35, "RPBE": -0.37}, {"member": "(131) twin boundary", "note": "At the boundary a lone Ti vacancy's lowest route passes through antisites in r²SCAN. Those weren't sought systematically beside the guest, so the guest's barrier may be too high, and its values don't compare with that vacancy's.", "r²SCAN": -1.28, "PBEsol": -1.23, "RPBE": -1.18}, {"member": "(113) twin boundary", "note": "For Mn in place of Ti, with one Ti vacancy, at the boundary: in this narrow cell it can travel through its periodic image, by a closed row of displaced atoms or by leaving a part of itself behind, which is no lone defect's route. Such forms, and the hops whose proposed paths do so, were set aside. At the boundary a lone Ti vacancy's lowest route passes through antisites in r²SCAN. Those weren't sought systematically beside the guest, so the guest's barrier may be too high, and its values don't compare with that vacancy's.", "r²SCAN": -2.55, "PBEsol": -2.57, "RPBE": -2.37}], "agreement": {"margin": 0.05, "PBEsol against r²SCAN": {"on_each_member's_sign": {"agree": 3, "disagree": 0}, "on_each_pair's_order": {"agree": 3, "disagree": 0}, "mean_difference": 0.04, "mean_absolute_difference_as_percent_of_the_mean_size": 3.7, "mean_absolute_difference_in_changes_between_members_as_percent_of_their_mean_size": 5.2}, "RPBE against r²SCAN": {"on_each_member's_sign": {"agree": 3, "disagree": 0}, "on_each_pair's_order": {"agree": 3, "disagree": 0}, "mean_difference": 0.117, "mean_absolute_difference_as_percent_of_the_mean_size": 8.2, "mean_absolute_difference_in_changes_between_members_as_percent_of_their_mean_size": 5.2}}}, {"quantity": "migration barrier in the easiest direction less the perfect crystal's, in eV", "methods_and_checks": ["r²SCAN forms and saddles in the DFT code, from a learned potential's search, with the other methods as single points on those structures, scaled to their own lattices. They're at 0 K, with one defect in a small periodic cell. Each migration barrier counts from the lowest state in its own cell, so a boundary that binds the mover can have a higher one than the crystal and still carry more. A migration barrier leaves out the cost of forming the defect. Antisites weren't sought beside a guest, while one of the host's own defects stands for any small group that was found with that atom less or more. Too few measurements could be compared to pass or fail our migration barriers in conducting compounds. The mean error of r²SCAN was 1.56 eV for 3 loosely measured activation energies of guests in films of TiN (205% of their size, with all of ours too high). Such measurements disagree widely, and a film may have open gaps between its grains."], "members": [{"member": "(011) twin boundary", "r²SCAN": -1.06, "PBEsol": -0.42, "RPBE": -0.73}, {"member": "(131) twin boundary", "note": "At the boundary a lone Ti vacancy's lowest route passes through antisites in r²SCAN. Those weren't sought systematically beside the guest, so the guest's barrier may be too high, and its values don't compare with that vacancy's.", "r²SCAN": -0.07, "PBEsol": -0.11, "RPBE": -0.13}, {"member": "(113) twin boundary", "note": "For Mn in place of Ti, with one Ti vacancy, at the boundary: in this narrow cell it can travel through its periodic image, by a closed row of displaced atoms or by leaving a part of itself behind, which is no lone defect's route. Such forms, and the hops whose proposed paths do so, were set aside. At the boundary a lone Ti vacancy's lowest route passes through antisites in r²SCAN. Those weren't sought systematically beside the guest, so the guest's barrier may be too high, and its values don't compare with that vacancy's.", "r²SCAN": -0.73, "PBEsol": -0.55, "RPBE": -0.64}], "agreement": {"margin": 0.05, "PBEsol against r²SCAN": {"on_each_member's_sign": {"agree": 3, "disagree": 0}, "on_each_pair's_order": {"agree": 2, "disagree": 1}, "mean_difference": 0.26, "mean_absolute_difference_as_percent_of_the_mean_size": 46.2, "mean_absolute_difference_in_changes_between_members_as_percent_of_their_mean_size": 68.7}, "RPBE against r²SCAN": {"on_each_member's_sign": {"agree": 3, "disagree": 0}, "on_each_pair's_order": {"agree": 3, "disagree": 0}, "mean_difference": 0.12, "mean_absolute_difference_as_percent_of_the_mean_size": 25.8, "mean_absolute_difference_in_changes_between_members_as_percent_of_their_mean_size": 39.4}}}, {"quantity": "activation energy of that mover's dilute flux in the easiest direction less the perfect crystal's, in eV (with the segregation energy counted)", "methods_and_checks": ["r²SCAN forms and saddles in the DFT code, from a learned potential's search, with the other methods as single points on those structures, scaled to their own lattices. They're at 0 K, with one defect in a small periodic cell. Each migration barrier counts from the lowest state in its own cell, so a boundary that binds the mover can have a higher one than the crystal and still carry more. A migration barrier leaves out the cost of forming the defect. Antisites weren't sought beside a guest, while one of the host's own defects stands for any small group that was found with that atom less or more. Too few measurements could be compared to pass or fail our migration barriers in conducting compounds. The mean error of r²SCAN was 1.56 eV for 3 loosely measured activation energies of guests in films of TiN (205% of their size, with all of ours too high). Such measurements disagree widely, and a film may have open gaps between its grains. "], "members": [{"member": "(011) twin boundary", "r²SCAN": -1.5, "PBEsol": -0.77, "RPBE": -1.1}, {"member": "(131) twin boundary", "note": "At the boundary a lone Ti vacancy's lowest route passes through antisites in r²SCAN. Those weren't sought systematically beside the guest, so the guest's barrier may be too high, and its values don't compare with that vacancy's.", "r²SCAN": -1.35, "PBEsol": -1.34, "RPBE": -1.31}, {"member": "(113) twin boundary", "note": "For Mn in place of Ti, with one Ti vacancy, at the boundary: in this narrow cell it can travel through its periodic image, by a closed row of displaced atoms or by leaving a part of itself behind, which is no lone defect's route. Such forms, and the hops whose proposed paths do so, were set aside. At the boundary a lone Ti vacancy's lowest route passes through antisites in r²SCAN. Those weren't sought systematically beside the guest, so the guest's barrier may be too high, and its values don't compare with that vacancy's.", "r²SCAN": -3.27, "PBEsol": -3.12, "RPBE": -3.01}], "agreement": {"margin": 0.05, "PBEsol against r²SCAN": {"on_each_member's_sign": {"agree": 3, "disagree": 0}, "on_each_pair's_order": {"agree": 2, "disagree": 1}, "mean_difference": 0.297, "mean_absolute_difference_as_percent_of_the_mean_size": 14.5, "mean_absolute_difference_in_changes_between_members_as_percent_of_their_mean_size": 37.5}, "RPBE against r²SCAN": {"on_each_member's_sign": {"agree": 3, "disagree": 0}, "on_each_pair's_order": {"agree": 2, "disagree": 1}, "mean_difference": 0.233, "mean_absolute_difference_as_percent_of_the_mean_size": 11.4, "mean_absolute_difference_in_changes_between_members_as_percent_of_their_mean_size": 18.7}}}]}